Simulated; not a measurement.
{"material": "Pnma Sr₃SiO(100) on Pnma SrV₂O₆(001)", "family": "junctions of semiconductors and insulators", "design": {"substrate": "SrV2O6", "film": "Sr3SiO", "fit": 1}, "method": "One abrupt interface between two stoichiometric slabs in vacuum, at 0 K, with the film strained to the substrate. Indices are on the axes of each space group's standard setting. Each crystal was relaxed beforehand in r²SCAN+rVV10 in VASP. The learned potential PET-MAD ranked its faces and endings, and with D3 chose the arrangement, and but for magnetic metals and some other magnets set the film's thinning and inner displacements and each slab's far face, which DFT holds as they are. r²SCAN+rVV10 in our DFT code (PAW, 480 eV, dipole correction) relaxed up to 6 Å on each side of the interface, and the same atoms of each slab alone, for up to three pairs of endings. The values are those of the pair with the highest work of separation less the cost of its two cuts, which is the potential's less what the bare slabs gain in DFT. Band edges are those of the unstrained bulk crystals in HSE06, plus any spin–orbit shift from r²SCAN in VASP, lined up by the atoms' potentials in each slab's middle, and followed to the interface along any field there.", "check_against_measurements": {"summary": "The valence offsets were compared with published measurements on 103 pairs, whatever face was measured, and the conduction offsets on 40, many of them derived from measured gaps. They were 0.91 and 0.93 eV off (root mean square). Half of the valence offsets were within 0.38 eV, but 19 missed by over 1 eV, and the worst by 3.9 eV. Sorted afterwards, those with a face that is said to be made neutral by a partly filled plane, or with a warning of a field, did no better than predicting no change, and those with a gap of over 6 eV were about 1.2 eV off. The work and the dipole are unchecked. About a fifth of the library was added after this comparison: most of its magnets, ordered alloys and semimetals, every crystal of over 24 atoms, and those with Pr, Nd or a noble gas.", "properties": {"valence offset": {"bar": "missed, with a mean error in a change of 0.92 eV, against a bar of 0.35 and 1.76 for predicting no change", "least_change_taken_as_resolved": "0.95 eV"}, "conduction offset": {"bar": "missed, with a mean error in a change of 0.70 eV, against a bar of 0.35 and 1.42 for predicting no change", "least_change_taken_as_resolved": "0.95 eV"}}}, "warnings": ["Only those faces of SrV₂O₆ that have small cells were tried, so it may have one of lower energy.", "Nothing tests how far the two crystals would react in time, or whether this interface could be grown. Other faces, endings or oxygen contents can give very different values."], "caution": "Some of these results are doubtful; see the notes after them.", "substrate": {"formula": "SrV2O6", "space_group": "Pnma", "lattice_lengths_A": [9.663, 3.646, 12.536], "face": "(001)", "cells_in_the_ending": 1, "outer_planes_before_relaxing": "O, VO₂ at 0.7 Å, SrVO at 1.2 Å, O at 2.4 Å", "on_the_relaxed_bare_face": "each element's outermost atom lies at a depth of 0.0 Å for O, 0.7 Å for V and 1.2 Å for Sr", "hse06_gap_eV": 4.21, "r2scan_rvv10_gap_without_spin_orbit_coupling_eV": 2.97, "spin_orbit_coupling_included": true, "bare_ionisation_energy_eV": 8.21, "bare_electron_affinity_eV": 4.0}, "film": {"formula": "Sr3SiO", "space_group": "Pnma", "lattice_lengths_A": [7.107, 10.057, 7.12], "face": "(100)", "cells_in_the_ending": 1, "outer_planes_before_relaxing": "Sr₂, Sr₂Si₂O₂ at 1.6 Å", "on_the_relaxed_bare_face": "each element's outermost atom lies at a depth of 0.0 Å for Sr, 1.3 Å for O and 1.5 Å for Si", "note": "The lattice lengths are the unstrained crystal's, and the bare levels the strained film's.", "hse06_gap_eV": 0.68, "r2scan_rvv10_gap_without_spin_orbit_coupling_eV": 0.47, "spin_orbit_coupling_included": true, "bare_ionisation_energy_eV": 1.95, "bare_electron_affinity_eV": 1.27}, "fit": "1 cell of Sr₃SiO(100) on 2 of SrV₂O₆(001), with [001] along [010], in 70.5 Å² and 178 atoms; the film is strained by +2.4% and −3.9% in the plane and +0.5% along its normal", "values": {"valence_offset_eV": 3.8, "conduction_offset_eV": 0.28, "work_of_separation_J_per_m2": 1.06, "shortest_distance_across_A": 2.39, "interface_dipole_eV": -2.46, "alignment": "staggered (type II), with the lower conduction edge in SrV₂O₆ and the higher valence edge in Sr₃SiO"}, "standard_errors": {"valence_offset_eV": 0.2, "conduction_offset_eV": 0.2, "interface_dipole_eV": 0.2}, "definitions": {"valence_offset_eV": "The film's valence edge less the substrate's.", "conduction_offset_eV": "The film's conduction edge less the substrate's.", "work_of_separation_J_per_m2": "The energy to part the interface into two relaxed slabs, with the film still strained.", "shortest_distance_across_A": "The shortest distance between an atom of the substrate and one of the film.", "interface_dipole_eV": "How far joining raises the film's levels against the substrate's, from where a common vacuum level puts them.", "standard_errors": "Rough allowances for tied endings, a field in a slab, charge in r²SCAN's bands or a semimetal's gap on the k-mesh. They aren't statistical, and leave out the method's own error."}, "search": ["the learned potential PET-MAD, with D3's dispersion, relaxed 32 placings, and has a work of separation of 1.24 J/m² for this one", "SrV₂O₆ ends, before relaxing and in one cell of its face, in O, VO₂ at 0.7 Å, SrVO at 1.2 Å, O at 2.4 Å", "Sr₃SiO ends, before relaxing and in one cell of its face, in Sr₂, Sr₂Si₂O₂ at 1.6 Å"], "other_endings": [], "bonding": "shortest distance across 2.39 Å (Sr–O, the film's atom first); contacts within 1.17 times their covalent radii and 0.7 Å of both atoms' shortest: Sr–O 8.5 per nm² at 2.39–2.71 Å, Sr–V 1.4 per nm² at 3.21 Å, Sr–Sr 1.4 per nm² at 4.47 Å", "structure": {"cell_A": [[7.292, 0.0, 0.0], [0.0, 9.663, 0.0], [0.0, 0.0, 57.6]], "symbols": "O O V O O Sr V O O O O V Sr O O V O O O O V O O Sr V O O O O V Sr O O V O O O O V O O Sr V O O O O V Sr O O V O O O O V O O Sr V O O O O V Sr O O V O O O O V O O Sr V O O O O V Sr O O V O O O O V O O Sr V O O O O V Sr O O V O O Sr Sr Si Sr O O Sr Si Sr Sr Sr Sr Si Sr O O Sr Si Sr Sr Sr Sr Si Sr O O Sr Si Sr Sr Sr Sr Si Sr O O Sr Si Sr Sr Sr Sr Si Sr O O Sr Si Sr Sr Sr Sr Si Sr O O Sr Si Sr Sr Sr Sr Si Sr O O Sr Si Sr Sr", "substrate_atoms": 108, "positions_from_the_learned_potential_A": [[0.91, 5.76, 6.9], [2.73, 7.85, 7.3], [0.91, 7.25, 7.61], [0.91, 9.38, 7.63], [2.74, 1.72, 7.66], [0.91, 3.5, 8.09], [2.74, 0.06, 8.05], [0.91, 6.96, 9.2], [2.74, 4.53, 9.55], [2.74, 9.49, 9.68], [0.91, 2.12, 10.1], [2.73, 4.86, 11.17], [0.91, 8.42, 11.2], [2.74, 6.51, 11.4], [0.91, 4.52, 11.63], [0.91, 2.48, 11.67], [2.74, 2.96, 11.95], [0.91, 1.0, 12.47], [2.73, 8.67, 13.03], [0.91, 6.71, 13.58], [2.73, 7.19, 13.87], [2.73, 5.14, 13.87], [0.91, 3.15, 14.08], [2.73, 1.27, 14.27], [0.91, 4.8, 14.34], [2.73, 7.56, 15.44], [0.91, 0.26, 15.82], [0.91, 5.1, 15.96], [2.73, 2.73, 16.33], [0.91, 9.63, 17.44], [2.73, 6.1, 17.5], [0.91, 7.98, 17.69], [2.73, 0.31, 17.91], [2.73, 2.36, 17.91], [0.91, 1.88, 18.2], [2.73, 3.83, 18.74], [0.91, 5.83, 19.3], [2.74, 7.79, 19.87], [0.91, 7.29, 20.13], [0.9, 9.34, 20.16], [2.72, 1.65, 20.39], [0.92, 3.57, 20.47], [2.7, 0.02, 20.65], [0.91, 6.91, 21.71], [2.82, 4.68, 22.2], [2.59, 9.36, 22.29], [1.06, 2.19, 22.57], [2.76, 4.93, 23.81], [0.88, 8.18, 23.78], [2.85, 6.59, 24.3], [0.92, 4.56, 24.18], [0.96, 2.5, 24.14], [2.73, 3.08, 24.68], [0.98, 1.01, 24.97], [4.56, 5.76, 6.9], [6.38, 7.85, 7.3], [4.56, 7.25, 7.61], [4.56, 9.38, 7.63], [6.38, 1.72, 7.66], [4.56, 3.5, 8.09], [6.39, 0.06, 8.05], [4.56, 6.96, 9.2], [6.38, 4.53, 9.55], [6.38, 9.49, 9.68], [4.56, 2.12, 10.1], [6.38, 4.86, 11.17], [4.56, 8.42, 11.2], [6.38, 6.51, 11.4], [4.56, 4.52, 11.63], [4.56, 2.48, 11.67], [6.38, 2.96, 11.95], [4.56, 1.0, 12.47], [6.38, 8.67, 13.03], [4.56, 6.71, 13.58], [6.38, 7.19, 13.87], [6.38, 5.14, 13.87], [4.56, 3.15, 14.08], [6.38, 1.27, 14.27], [4.56, 4.8, 14.34], [6.38, 7.56, 15.44], [4.56, 0.26, 15.82], [4.56, 5.1, 15.96], [6.38, 2.73, 16.33], [4.56, 9.63, 17.44], [6.38, 6.1, 17.5], [4.56, 7.98, 17.69], [6.38, 0.31, 17.91], [6.38, 2.36, 17.91], [4.56, 1.88, 18.2], [6.38, 3.83, 18.74], [4.56, 5.83, 19.3], [6.38, 7.79, 19.87], [4.56, 7.28, 20.13], [4.56, 9.34, 20.33], [6.39, 1.67, 20.45], [4.55, 3.55, 20.46], [6.4, 0.03, 20.68], [4.57, 6.86, 21.7], [6.35, 4.58, 22.06], [6.5, 9.37, 22.32], [4.42, 2.16, 22.57], [6.42, 4.81, 23.68], [4.52, 8.46, 23.44], [6.3, 6.48, 24.22], [4.6, 4.5, 24.36], [4.51, 2.5, 24.13], [6.4, 2.92, 24.46], [4.49, 1.01, 24.99], [0.6, 0.95, 50.7], [0.6, 5.96, 50.7], [6.89, 3.45, 49.19], [3.47, 8.28, 49.82], [2.75, 0.95, 49.46], [2.75, 5.95, 49.45], [2.9, 3.45, 49.44], [6.66, 8.28, 49.1], [5.02, 1.2, 47.88], [5.02, 5.7, 47.88], [1.42, 0.75, 47.38], [1.42, 6.15, 47.38], [3.06, 3.45, 46.01], [6.21, 8.28, 45.82], [6.65, 1.02, 45.81], [6.65, 5.88, 45.81], [7.06, 3.45, 45.86], [3.05, 8.28, 45.65], [4.66, 1.33, 44.23], [4.67, 5.58, 44.23], [1.02, 0.75, 43.9], [1.02, 6.16, 43.89], [6.67, 3.45, 42.39], [3.47, 8.28, 42.33], [3.01, 1.04, 42.28], [3.02, 5.87, 42.28], [2.56, 3.45, 42.23], [6.65, 8.28, 42.16], [5.01, 1.32, 40.66], [5.01, 5.58, 40.66], [1.36, 0.74, 40.33], [1.36, 6.16, 40.32], [3.0, 3.45, 38.82], [6.21, 8.28, 38.75], [6.66, 1.04, 38.71], [6.66, 5.87, 38.71], [7.11, 3.45, 38.66], [3.03, 8.28, 38.59], [4.66, 1.33, 37.09], [4.67, 5.58, 37.08], [1.02, 0.75, 36.76], [1.02, 6.16, 36.75], [6.67, 3.45, 35.25], [3.47, 8.28, 35.19], [3.01, 1.04, 35.14], [3.02, 5.87, 35.14], [2.56, 3.45, 35.08], [6.65, 8.28, 35.02], [5.01, 1.32, 33.52], [5.01, 5.58, 33.51], [1.36, 0.74, 33.19], [1.36, 6.16, 33.18], [3.0, 3.45, 31.83], [6.28, 8.26, 31.46], [6.68, 1.04, 31.68], [6.67, 5.86, 31.68], [7.11, 3.48, 31.58], [3.02, 8.27, 31.5], [4.63, 1.38, 29.92], [4.64, 5.56, 29.92], [1.07, 0.91, 29.64], [1.15, 5.95, 29.35], [6.66, 3.5, 28.4], [3.2, 8.43, 27.81], [2.98, 1.11, 28.22], [3.23, 5.76, 27.93], [2.69, 3.27, 27.28], [6.56, 8.22, 28.16], [6.37, 1.13, 26.47], [5.29, 5.78, 26.49]], "relaxed_positions_A": [[0.91, 5.76, 6.9], [2.73, 7.85, 7.3], [0.91, 7.25, 7.61], [0.91, 9.38, 7.63], [2.74, 1.72, 7.66], [0.91, 3.5, 8.09], [2.74, 0.06, 8.05], [0.91, 6.96, 9.2], [2.74, 4.53, 9.55], [2.74, 9.49, 9.68], [0.91, 2.12, 10.1], [2.73, 4.86, 11.17], [0.91, 8.42, 11.2], [2.74, 6.51, 11.4], [0.91, 4.52, 11.63], [0.91, 2.48, 11.67], [2.74, 2.96, 11.95], [0.91, 1.0, 12.47], [2.73, 8.67, 13.03], [0.91, 6.71, 13.58], [2.73, 7.19, 13.87], [2.73, 5.14, 13.87], [0.91, 3.15, 14.08], [2.73, 1.27, 14.27], [0.91, 4.8, 14.34], [2.73, 7.56, 15.44], [0.91, 0.26, 15.82], [0.91, 5.1, 15.96], [2.73, 2.73, 16.33], [0.91, 9.63, 17.44], [2.73, 6.1, 17.5], [0.91, 7.98, 17.69], [2.73, 0.31, 17.91], [2.73, 2.36, 17.91], [0.91, 1.88, 18.2], [2.73, 3.83, 18.74], [0.91, 5.83, 19.3], [2.74, 7.78, 19.87], [0.91, 7.29, 20.14], [0.91, 9.34, 20.14], [2.73, 1.67, 20.35], [0.93, 3.59, 20.52], [2.72, 0.03, 20.64], [0.91, 6.89, 21.71], [2.81, 4.66, 22.16], [2.65, 9.36, 22.28], [1.04, 2.15, 22.56], [2.77, 4.96, 23.78], [0.9, 8.22, 23.73], [2.85, 6.62, 24.3], [0.93, 4.54, 24.16], [0.93, 2.5, 24.12], [2.72, 3.09, 24.66], [0.96, 1.0, 24.98], [4.56, 5.76, 6.9], [6.38, 7.85, 7.3], [4.56, 7.25, 7.61], [4.56, 9.38, 7.63], [6.38, 1.72, 7.66], [4.56, 3.5, 8.09], [6.39, 0.06, 8.05], [4.56, 6.96, 9.2], [6.38, 4.53, 9.55], [6.38, 9.49, 9.68], [4.56, 2.12, 10.1], [6.38, 4.86, 11.17], [4.56, 8.42, 11.2], [6.38, 6.51, 11.4], [4.56, 4.52, 11.63], [4.56, 2.48, 11.67], [6.38, 2.96, 11.95], [4.56, 1.0, 12.47], [6.38, 8.67, 13.03], [4.56, 6.71, 13.58], [6.38, 7.19, 13.87], [6.38, 5.14, 13.87], [4.56, 3.15, 14.08], [6.38, 1.27, 14.27], [4.56, 4.8, 14.34], [6.38, 7.56, 15.44], [4.56, 0.26, 15.82], [4.56, 5.1, 15.96], [6.38, 2.73, 16.33], [4.56, 9.63, 17.44], [6.38, 6.1, 17.5], [4.56, 7.98, 17.69], [6.38, 0.31, 17.91], [6.38, 2.36, 17.91], [4.56, 1.88, 18.2], [6.38, 3.83, 18.74], [4.56, 5.83, 19.3], [6.38, 7.77, 19.87], [4.56, 7.29, 20.14], [4.56, 9.34, 20.25], [6.39, 1.68, 20.4], [4.55, 3.57, 20.52], [6.4, 0.04, 20.65], [4.56, 6.89, 21.71], [6.36, 4.59, 22.03], [6.47, 9.37, 22.3], [4.44, 2.11, 22.59], [6.43, 4.84, 23.66], [4.55, 8.46, 23.53], [6.31, 6.5, 24.23], [4.6, 4.5, 24.31], [4.51, 2.49, 24.14], [6.38, 2.92, 24.46], [4.49, 1.0, 25.01], [0.56, 0.95, 50.75], [0.56, 5.96, 50.75], [6.85, 3.46, 49.25], [3.43, 8.29, 49.87], [2.72, 0.95, 49.51], [2.72, 5.96, 49.5], [2.86, 3.46, 49.5], [6.62, 8.29, 49.15], [4.98, 1.21, 47.93], [4.98, 5.7, 47.93], [1.39, 0.76, 47.43], [1.39, 6.16, 47.43], [3.02, 3.46, 46.06], [6.17, 8.29, 45.87], [6.61, 1.03, 45.86], [6.61, 5.88, 45.86], [7.03, 3.46, 45.91], [3.02, 8.29, 45.7], [4.63, 1.33, 44.28], [4.63, 5.58, 44.28], [0.98, 0.75, 43.95], [0.98, 6.16, 43.94], [6.64, 3.46, 42.44], [3.43, 8.29, 42.38], [2.98, 1.04, 42.33], [2.98, 5.87, 42.33], [2.52, 3.46, 42.28], [6.61, 8.29, 42.22], [4.97, 1.33, 40.71], [4.97, 5.58, 40.71], [1.33, 0.75, 40.38], [1.33, 6.16, 40.38], [2.96, 3.46, 38.87], [6.17, 8.29, 38.8], [6.63, 1.04, 38.76], [6.62, 5.87, 38.76], [7.08, 3.46, 38.71], [2.99, 8.29, 38.64], [4.63, 1.33, 37.14], [4.63, 5.58, 37.14], [0.98, 0.75, 36.81], [0.98, 6.16, 36.8], [6.64, 3.46, 35.3], [3.43, 8.29, 35.24], [2.98, 1.04, 35.19], [2.98, 5.87, 35.19], [2.52, 3.46, 35.14], [6.61, 8.29, 35.07], [4.97, 1.33, 33.57], [4.97, 5.58, 33.56], [1.33, 0.75, 33.24], [1.33, 6.16, 33.23], [2.98, 3.46, 31.85], [6.28, 8.27, 31.56], [6.66, 1.05, 31.71], [6.65, 5.87, 31.7], [7.02, 3.48, 31.66], [3.01, 8.27, 31.54], [4.64, 1.32, 29.91], [4.64, 5.62, 29.93], [1.07, 0.93, 29.72], [1.14, 5.95, 29.43], [6.66, 3.49, 28.42], [3.12, 8.43, 27.77], [2.94, 1.1, 28.27], [3.21, 5.78, 27.97], [2.64, 3.26, 27.29], [6.39, 8.24, 28.29], [6.38, 1.11, 26.47], [5.3, 5.79, 26.51]], "largest_force_eV_per_A": 0.078}, "notes_on_the_results": {"warnings": ["In r²SCAN's narrower gaps the two crystals' bands overlap, so charge that passes between them may make the offsets too small.", "The joined cell has rearranged, moving an atom of Sr in Sr₃SiO by 1.4 Å, and another search could end elsewhere.", "The crystals have begun to react or mix, and the values include that. These atoms have lost at least half of their shortest bonds to their own crystal, and are bonded to the other: 1 Sr of Sr₃SiO (from O to O)."]}, "run_times": ["structure search with the learned potential PET-MAD and D3 (178 atoms): 632 s on 16 vCPUs (AMD EPYC).", "r²SCAN+rVV10 potentials and edges of a bulk crystal in our DFT code, 2 runs (20 to 36 atoms): 8 to 26 s each on 16 vCPUs (AMD EPYC, Intel Xeon).", "HSE06 band edges of a bulk crystal in our DFT code, 2 runs (20 to 36 atoms): 11 to 17 s each on 60 vCPUs (AMD EPYC).", "r²SCAN+rVV10 relaxation of a slab in our DFT code, 3 runs (70 to 178 atoms): 60 to 732 s each on 16 vCPUs (Intel Xeon).", "r²SCAN+rVV10 single point of a slab in our DFT code, 2 runs (108 to 178 atoms): 44 to 272 s each on 16 vCPUs (Intel Xeon).", "r²SCAN+rVV10 single point of a slab in our DFT code (70 atoms): 231 s on 16 vCPUs (Intel Xeon)."]}